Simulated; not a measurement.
{"material": "Pm-3m LaPb₃(110) on F-43m GaP(110)", "family": "metals on semiconductors and insulators", "design": {"substrate": "GaP", "film": "LaPb3", "fit": 1}, "method": "One abrupt interface between two stoichiometric slabs in vacuum, at 0 K, with the film strained to the substrate. Each crystal was relaxed beforehand in r²SCAN+rVV10 in VASP. The learned potential PET-MAD ranked its faces and endings, and with D3 chose the arrangement, and but for a ferromagnet set the film's thinning and inner displacements and each slab's far face, which DFT holds as they are. r²SCAN+rVV10 in our DFT code (PAW, 480 eV, dipole correction) relaxed up to 6 Å on each side of the interface, and the same atoms of each slab alone, for up to three pairs of endings. The values are those of the pair with the highest work of separation less what its two cuts cost in the potential. Band edges are those of the unstrained bulk crystals in HSE06, plus any spin–orbit shift from r²SCAN in VASP, lined up by the atoms' potentials in each slab's middle, and followed to the interface along any field there.", "check_against_measurements": {"summary": "The barriers were compared with published measurements on 249 pairs, whatever face was measured and with a pair's two barriers related by its measured gap, and were 0.45 eV off for electrons and 0.53 for holes (root mean square), with the largest misses on wide gaps. Their differences between two substrates under one metal beat predicting none, though for electrons only narrowly without the gaps of over 5 eV, but those between two metals on one substrate didn't: they were 0.44 eV off against 0.38, though 70% of those measured at 0.2 eV or more had the right sign. The works were compared with those of 62 pairs, mostly from liquid drops on ceramics or glass and then raised by 28% (the median by which the solid metals' calculated surface energies exceed their liquids' measured surface tensions), and were 0.76 J/m² too high on average, most of all on nitrides, SiC and diamond, and their differences were worse than predicting none (1.04 against 0.54 J/m²). The dipole is unchecked. Where two metals' barriers were calculated to differ by 0.65 eV or more, the measured difference was typically a third of that, so a ranking of metals is the calculation's, and may not hold in real contacts. The 25 electron barriers that were calculated at 0.6 eV or less, with 1.5 eV or more for holes, were 0.5 eV too low on average. About a fifth of the library was added after this comparison: most of its magnets, ordered alloys and semimetals, every crystal of over 24 atoms, and those with Pr, Nd or a noble gas. Eleven electron barriers with those metals, seven of them Cr's, were then 0.77 eV off, or 0.43 without Cr on BN, which was 2.2 eV too low. Three more were stopped unfinished.", "properties": {"electron barrier": {"bar": "missed, with an error in a change of substrate of 0.63 eV, against a bar of 0.40 and 1.31 for predicting no change", "least_change_taken_as_resolved": "0.65 eV"}, "hole barrier": {"bar": "missed, with an error in a change of substrate of 0.80 eV, against a bar of 0.40 and 1.71 for predicting no change", "least_change_taken_as_resolved": "0.8 eV"}}, "failed": {"a barrier's change between two metals on one substrate": "an error of 0.44 eV, against a bar of 0.40 and 0.38 for predicting no change", "work of separation": "an error in a change of 1.04 J/m², against a bar of 0.45 and 0.54 for predicting no change"}}, "known_limit": "Against measurements of liquid metals on crystals with a gap, this method's works of separation did worse than predicting no change. They are those of ideal, clean faces, and can be many times the measured ones, above all on diamond, SiC and nitrides. Where a line on other endings gives only their values, their warnings weren't printed. Such an ending may have a field, charge in its bands, next to no gap or rearranged atoms, as about half of those in a test of junctions did. Our DFT code often warns that a k-mesh, which is shifted off Γ, lacks the crystal's symmetry. For 107 bulk crystals with that warning, the HSE06 gaps were within 0.1 eV of VASP's. Its effect on the slabs is untested.", "warnings": ["Nothing tests whether the two crystals would react, or whether this interface could be grown. Other faces, endings or oxygen contents can give very different values."], "substrate": {"formula": "GaP", "space_group": "F-43m", "lattice_lengths_A": [5.434, 5.434, 5.434], "face": "(110)", "cells_in_the_ending": 1, "outer_planes_before_relaxing": "GaP, GaP at 1.9 Å", "hse06_gap_eV": 2.21, "spin_orbit_coupling_included": true, "bare_ionisation_energy_eV": 5.75, "bare_electron_affinity_eV": 3.53}, "film": {"formula": "LaPb3", "space_group": "Pm-3m", "lattice_lengths_A": [4.921, 4.921, 4.921], "face": "(110)", "cells_in_the_ending": 1, "outer_planes_before_relaxing": "LaPb, Pb₂ at 1.7 Å", "bare_work_function_eV": 3.25}, "fit": "2 cells of LaPb₃(110) on 3 of GaP(110), with [1-10] along [1-1-2], in 62.6 Å² and 92 atoms; the film is strained by −4.4% and −4.4% in the plane and +6.2% along its normal", "values": {"electron_barrier_eV": 1.31, "hole_barrier_eV": 0.9, "work_of_separation_J_per_m2": 1.06, "shortest_distance_across_A": 2.9, "interface_dipole_eV": -1.6}, "standard_errors": {}, "definitions": {"electron_barrier_eV": "The substrate's conduction edge less the Fermi level.", "hole_barrier_eV": "The Fermi level less the substrate's valence edge.", "work_of_separation_J_per_m2": "The energy to part the interface into two relaxed slabs, with the film still strained.", "shortest_distance_across_A": "The shortest distance between an atom of the substrate and one of the film.", "interface_dipole_eV": "How far joining raises the film's levels against the substrate's, from where a common vacuum level puts them."}, "search": ["the learned potential PET-MAD, with D3's dispersion, relaxed 32 placings of 3 pairs of endings, and has a work of separation of 1.15 J/m² for this one", "GaP ends, before relaxing and in one cell of its face, in GaP, GaP at 1.9 Å", "LaPb₃ ends, before relaxing and in one cell of its face, in LaPb, Pb₂ at 1.7 Å"], "other_endings": ["in the same DFT with LaPb₃ ending in Pb, LaPb at 1.7 Å, which ranks 0.06 J/m² behind: electron barrier 1.40 eV, hole barrier 0.81 eV, dipole −1.00 eV and work of separation 1.01 J/m²", "in the same DFT with LaPb₃ ending in Pb₂, LaPb at 1.7 Å, which ranks 0.29 J/m² behind: electron barrier 1.26 eV, hole barrier 0.96 eV, dipole −0.72 eV and work of separation 0.76 J/m²"], "bonding": "shortest distance across 2.90 Å (Pb–Ga, the film's atom first); contacts within 1.17 times their covalent radii and 0.7 Å of both atoms' shortest: Pb–Ga 4.8 per nm² at 2.90–3.08 Å, La–P 6.4 per nm² at 2.92–3.31 Å, La–Ga 4.8 per nm² at 2.98–3.46 Å", "structure": {"cell_A": [[3.843, 5.434, 0.0], [-7.685, 5.434, 0.0], [0.0, 0.0, 46.08]], "symbols": "Ga P Ga P Ga P Ga P Ga P Ga P Ga P Ga P Ga P Ga P Ga P Ga P Ga P Ga P Ga P Ga P Ga P Ga P Ga P Ga P Ga P Ga P Ga P Ga P Ga P Ga P Ga P Ga P Ga P Ga P Pb Pb La Pb Pb Pb La Pb Pb Pb La Pb Pb Pb La Pb Pb Pb La Pb Pb Pb La Pb Pb Pb La Pb Pb Pb La Pb", "substrate_atoms": 60, "positions_from_the_learned_potential_A": [[-1.93, 7.77, 7.32], [-3.85, 6.64, 6.72], [-3.84, 5.44, 8.77], [-5.77, 4.08, 8.86], [-1.92, 8.14, 10.79], [-3.84, 6.77, 10.75], [-3.84, 5.43, 12.68], [-1.92, 9.51, 12.68], [-1.92, 8.15, 14.61], [-3.84, 6.79, 14.61], [-3.84, 5.43, 16.53], [-1.92, 9.51, 16.53], [-1.92, 8.15, 18.45], [-3.84, 6.79, 18.45], [-3.86, 5.44, 20.36], [-1.92, 9.47, 20.4], [-1.93, 8.12, 22.34], [-3.86, 6.79, 22.32], [-3.83, 5.2, 24.02], [-1.99, 9.43, 24.32], [-5.77, 7.77, 7.32], [-0.01, 1.2, 6.72], [-0.0, 0.0, 8.77], [1.92, 4.08, 8.86], [-5.76, 8.14, 10.79], [-0.0, 1.34, 10.75], [0.0, 0.0, 12.68], [1.92, 4.08, 12.68], [1.92, 2.72, 14.61], [0.0, 1.36, 14.61], [0.0, 0.0, 16.53], [1.92, 4.08, 16.53], [1.92, 2.72, 18.45], [0.0, 1.36, 18.45], [-7.64, 5.41, 20.32], [1.94, 4.11, 20.36], [1.97, 2.82, 22.31], [0.06, 1.45, 22.14], [0.1, 0.21, 24.04], [1.95, 4.17, 24.27], [-1.93, 2.34, 7.32], [-0.01, 6.64, 6.72], [-0.0, 5.44, 8.77], [-1.92, 4.08, 8.86], [-1.92, 2.7, 10.79], [-0.0, 6.77, 10.75], [0.0, 5.43, 12.68], [-1.92, 4.08, 12.68], [-1.92, 2.72, 14.61], [0.0, 6.79, 14.61], [0.0, 5.43, 16.53], [-1.92, 4.08, 16.53], [-1.92, 2.72, 18.45], [-0.0, 6.79, 18.45], [-0.02, 5.43, 20.37], [-1.95, 4.07, 20.36], [-1.96, 2.65, 22.22], [-0.04, 6.72, 22.36], [-0.12, 5.37, 24.36], [-1.92, 3.78, 24.25], [-1.29, 2.21, 39.36], [0.69, 4.99, 39.34], [-6.07, 7.67, 37.32], [-4.14, 10.39, 37.76], [0.68, 4.98, 35.7], [-1.27, 2.22, 35.69], [-4.14, 10.39, 33.88], [-6.06, 7.67, 33.88], [-1.26, 2.24, 32.03], [0.66, 4.96, 32.03], [1.55, 2.26, 30.19], [3.38, 5.07, 30.19], [0.52, 5.0, 28.04], [-1.18, 2.19, 28.14], [-4.13, 9.95, 26.72], [-6.19, 7.34, 26.28], [-5.13, 4.92, 39.36], [-3.15, 7.7, 39.34], [-2.22, 4.96, 37.32], [-0.29, 7.67, 37.76], [-3.16, 7.7, 35.7], [-5.12, 4.94, 35.69], [-0.3, 7.67, 33.88], [-2.22, 4.96, 33.88], [-5.1, 4.96, 32.03], [-3.18, 7.67, 32.03], [-2.17, 4.86, 30.14], [-0.18, 7.57, 30.1], [-3.08, 7.75, 28.79], [-5.06, 5.0, 28.45], [-0.06, 8.17, 26.28], [-2.44, 5.88, 26.44]], "relaxed_positions_A": [[-1.93, 7.77, 7.32], [-3.85, 6.64, 6.72], [-3.84, 5.44, 8.77], [-5.77, 4.08, 8.86], [-1.92, 8.14, 10.79], [-3.84, 6.77, 10.75], [-3.84, 5.43, 12.68], [-1.92, 9.51, 12.68], [-1.92, 8.15, 14.61], [-3.84, 6.79, 14.61], [-3.84, 5.43, 16.53], [-1.92, 9.51, 16.53], [-1.92, 8.15, 18.45], [-3.84, 6.79, 18.45], [-3.86, 5.45, 20.38], [-1.91, 9.48, 20.4], [-1.92, 8.15, 22.36], [-3.85, 6.8, 22.34], [-3.8, 5.23, 24.09], [-1.98, 9.44, 24.37], [-5.77, 7.77, 7.32], [-0.01, 1.2, 6.72], [-0.0, 0.0, 8.77], [1.92, 4.08, 8.86], [-5.76, 8.14, 10.79], [-0.0, 1.34, 10.75], [0.0, 0.0, 12.68], [1.92, 4.08, 12.68], [1.92, 2.72, 14.61], [0.0, 1.36, 14.61], [0.0, 0.0, 16.53], [1.92, 4.08, 16.53], [1.92, 2.72, 18.45], [0.0, 1.36, 18.45], [-7.64, 5.42, 20.33], [1.94, 4.11, 20.36], [1.98, 2.84, 22.33], [0.07, 1.46, 22.15], [0.13, 0.25, 24.08], [1.95, 4.23, 24.27], [-1.93, 2.34, 7.32], [-0.01, 6.64, 6.72], [-0.0, 5.44, 8.77], [-1.92, 4.08, 8.86], [-1.92, 2.7, 10.79], [-0.0, 6.77, 10.75], [0.0, 5.43, 12.68], [-1.92, 4.08, 12.68], [-1.92, 2.72, 14.61], [0.0, 6.79, 14.61], [0.0, 5.43, 16.53], [-1.92, 4.08, 16.53], [-1.92, 2.72, 18.45], [0.0, 6.79, 18.45], [-0.03, 5.42, 20.38], [-1.95, 4.06, 20.36], [-1.96, 2.63, 22.22], [-0.05, 6.72, 22.33], [-0.18, 5.37, 24.33], [-1.95, 3.74, 24.24], [-1.29, 2.17, 39.41], [0.68, 4.95, 39.39], [-6.08, 7.64, 37.37], [-4.14, 10.36, 37.81], [0.67, 4.95, 35.75], [-1.28, 2.19, 35.74], [-4.15, 10.36, 33.93], [-6.07, 7.64, 33.93], [-1.27, 2.21, 32.08], [0.65, 4.92, 32.08], [1.58, 2.2, 30.32], [3.39, 5.01, 30.24], [0.54, 4.95, 28.25], [-1.2, 2.16, 28.28], [-4.23, 9.91, 26.75], [-6.34, 7.36, 26.3], [-5.14, 4.89, 39.41], [-3.16, 7.67, 39.39], [-2.23, 4.92, 37.37], [-0.3, 7.64, 37.81], [-3.17, 7.67, 35.75], [-5.12, 4.9, 35.74], [-0.31, 7.64, 33.93], [-2.23, 4.92, 33.93], [-5.11, 4.92, 32.08], [-3.19, 7.64, 32.08], [-2.19, 4.87, 30.25], [-0.22, 7.6, 30.16], [-3.06, 7.73, 28.76], [-5.12, 5.02, 28.45], [-0.05, 8.19, 26.34], [-2.31, 5.78, 26.51]], "largest_force_eV_per_A": 0.029}, "run_times": ["structure search with the learned potential PET-MAD and D3 (92 atoms): 307 s on 16 vCPUs (AMD EPYC).", "r²SCAN+rVV10 potentials and edges of a bulk crystal in our DFT code (2 atoms): 3 s on 16 vCPUs (AMD EPYC).", "HSE06 band edges of a bulk crystal in our DFT code (2 atoms): 8 s on 16 vCPUs (Intel Xeon).", "r²SCAN+rVV10 relaxation of a slab in our DFT code, 7 runs (32 to 92 atoms): 26 to 159 s each on 16 vCPUs (AMD EPYC, Intel Xeon).", "r²SCAN+rVV10 single point of a slab in our DFT code, 7 runs (32 to 92 atoms): 24 to 155 s each on 16 vCPUs (AMD EPYC, Intel Xeon)."]}